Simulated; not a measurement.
{"formula": "Sr2NiSi2", "space_group": "C2/m", "property": "plasma frequency and Fermi velocity", "method": {"name": "r²SCAN", "program": "The DFT code and BoltzTraP2 26.3.1", "known_error": "In our tests on 28 metals, its plasma frequencies missed the measured ones by 13% in the median and were mostly too high, most of all in the magnets Fe and FeSn, at 1.7 and 2.6 times the measured."}, "notes": ["BoltzTraP2 interpolated the bands from 1909 irreducible k-points. The sums over the Fermi surface are at 300 K, without spin–orbit coupling. The plasma frequency is Drude's, unscreened. All electrons are taken to have one mean free path λ, which isn't calculated. Correlations that make electrons heavier are left out."], "caution": "The crystal's structure or ground state is in some doubt; see the notes after the results.", "structure": {"cell": {"a": 11.781, "b": 4.192, "c": 10.67, "beta": 117.74}, "sites": [["Sr", "4i", -0.0066, 0, 0.3362], ["Sr", "4i", 0.1918, 0, 0.1104], ["Ni", "4i", 0.3013, 0, 0.6623], ["Si", "4i", 0.2893, 0, 0.4396], ["Si", "4i", 0.501, 0, 0.1153]], "relaxed_in": "r²SCAN", "starting_structure": "a guess, made by putting other elements into a structure that a learned potential had relaxed, and scaling its cell"}, "values": {"plasma_frequency_eV": 3.28, "rms_fermi_velocity_1e5_m_per_s": 4.16, "resistivity_times_mean_free_path_1e-16_ohm_m2": 20.9, "lowest_plasma_frequency_eV": 1.72, "highest_plasma_frequency_eV": 4.04, "resistivity_times_mean_free_path_along_best_axis_1e-16_ohm_m2": 13.0, "resistivity_times_mean_free_path_along_worst_axis_1e-16_ohm_m2": 59.4}, "ground_state": {"method": "r²SCAN", "program": "dft", "energy_above_hull_meV_per_atom": 113, "magnetic_order": "none"}, "notes_on_the_results": {"notes": ["The plasma frequency is 4.04 eV along b, 3.62 at 11° from the normal to the ab plane and 1.72 at 11° from a, with a root mean square of 3.28. On their own k-mesh, these sums have 0.56 states per eV and atom at the Fermi level.", "The resistivity times λ is 13.0 × 10⁻¹⁶ Ω m² along b, 20.0 at 13° from the normal to the ab plane and 59.4 at 13° from a, with a harmonic mean of 20.9.", "The remaining notes are on the crystal's structure and ground state.", "The crystal's relaxation moved far from the starting structure."]}, "run_times": {"this_property": ["r²SCAN single point with band energies, 8 runs (10 atoms, 200 k-points): from 8 s to 69 s (both of those: bands at 320 k-points) on 16 vCPUs, summing to 3.0 min.", "BoltzTraP2, band interpolation and Boltzmann transport, 4 runs (10 atoms, 5 bands): from 3 s (112 irreducible k-points) to 17 s (1,909 irreducible k-points) on 4 vCPUs (Intel Xeon), summing to 28 s.", "Together these used 50 vCPU-minutes."]}}